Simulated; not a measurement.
{"material": "Pnma Sb₂Se₃(100) on R-3m NaInS₂(10-14)", "family": "junctions of semiconductors and insulators", "design": {"substrate": "NaInS2", "film": "Sb2Se3", "fit": 1}, "method": "One abrupt interface between two stoichiometric slabs in vacuum, at 0 K, with the film strained to the substrate. Indices are on the axes of each space group's standard setting. Each crystal was relaxed beforehand in r²SCAN+rVV10 in VASP. The learned potential PET-MAD ranked its faces and endings, and with D3 chose the arrangement, and but for magnetic metals and some other magnets set the film's thinning and inner displacements and each slab's far face, which DFT holds as they are. r²SCAN+rVV10 in our DFT code (PAW, 480 eV, dipole correction) relaxed up to 6 Å on each side of the interface, and the same atoms of each slab alone, for up to three pairs of endings. The values are those of the pair with the highest work of separation less the cost of its two cuts, which is the potential's less what the bare slabs gain in DFT. Band edges are those of the unstrained bulk crystals in HSE06, plus any spin–orbit shift from r²SCAN in VASP, lined up by the atoms' potentials in each slab's middle, and followed to the interface along any field there.", "check_against_measurements": {"summary": "The valence offsets were compared with published measurements on 103 pairs, whatever face was measured, and the conduction offsets on 40, many of them derived from measured gaps. They were 0.91 and 0.93 eV off (root mean square). Half of the valence offsets were within 0.38 eV, but 19 missed by over 1 eV, and the worst by 3.9 eV. Sorted afterwards, those with a face that is said to be made neutral by a partly filled plane, or with a warning of a field, did no better than predicting no change, and those with a gap of over 6 eV were about 1.2 eV off. The work and the dipole are unchecked. About a fifth of the library was added after this comparison: most of its magnets, ordered alloys and semimetals, every crystal of over 24 atoms, and those with Pr, Nd or a noble gas.", "properties": {"valence offset": {"bar": "missed, with a mean error in a change of 0.92 eV, against a bar of 0.35 and 1.76 for predicting no change", "least_change_taken_as_resolved": "0.95 eV"}, "conduction offset": {"bar": "missed, with a mean error in a change of 0.70 eV, against a bar of 0.35 and 1.42 for predicting no change", "least_change_taken_as_resolved": "0.95 eV"}}}, "known_limit": "Our DFT code often warns that a k-mesh, which is shifted off Γ, lacks the crystal's symmetry. For 107 bulk crystals with that warning, the HSE06 gaps were within 0.1 eV of VASP's. Its effect on the slabs is untested.", "warnings": ["Nothing tests how far the two crystals would react in time, or whether this interface could be grown. Other faces, endings or oxygen contents can give very different values."], "substrate": {"formula": "NaInS2", "space_group": "R-3m", "lattice_lengths_A": [3.808, 3.808, 19.697], "face": "(10-14)", "cells_in_the_ending": 1, "outer_planes_before_relaxing": "NaInS₂, NaInS₂ at 2.8 Å", "on_the_relaxed_bare_face": "each element's outermost atom lies at a depth of 0.0 Å for S, 0.2 Å for Na and 0.4 Å for In", "hse06_gap_eV": 2.8, "r2scan_rvv10_gap_without_spin_orbit_coupling_eV": 2.29, "spin_orbit_coupling_included": true, "bare_ionisation_energy_eV": 6.07, "bare_electron_affinity_eV": 3.27}, "film": {"formula": "Sb2Se3", "space_group": "Pnma", "lattice_lengths_A": [11.993, 3.991, 11.636], "face": "(100)", "cells_in_the_ending": 1, "outer_planes_before_relaxing": "Se, SbSe at 0.9 Å, SbSe at 2.0 Å, SbSe at 3.0 Å", "on_the_relaxed_bare_face": "each element's outermost atom lies at a depth of 0.0 Å for Se and 0.9 Å for Sb", "note": "The lattice lengths are the unstrained crystal's, and the bare levels the strained film's.", "hse06_gap_eV": 1.34, "r2scan_rvv10_gap_without_spin_orbit_coupling_eV": 1.12, "spin_orbit_coupling_included": true, "bare_ionisation_energy_eV": 5.46, "bare_electron_affinity_eV": 4.12}, "fit": "2 cells of Sb₂Se₃(100) on 3 of NaInS₂(10-14), with [010] along [20-2-1], in 90.3 Å² and 164 atoms; the film is strained by −1.0% and −1.8% in the plane and +1.7% along its normal", "values": {"valence_offset_eV": 0.55, "conduction_offset_eV": -0.92, "work_of_separation_J_per_m2": 0.3, "shortest_distance_across_A": 2.85, "interface_dipole_eV": -0.07, "alignment": "straddling (type I), with the lower conduction edge in Sb₂Se₃ and the higher valence edge in Sb₂Se₃"}, "standard_errors": {}, "definitions": {"valence_offset_eV": "The film's valence edge less the substrate's.", "conduction_offset_eV": "The film's conduction edge less the substrate's.", "work_of_separation_J_per_m2": "The energy to part the interface into two relaxed slabs, with the film still strained.", "shortest_distance_across_A": "The shortest distance between an atom of the substrate and one of the film.", "interface_dipole_eV": "How far joining raises the film's levels against the substrate's, from where a common vacuum level puts them."}, "search": ["the learned potential PET-MAD, with D3's dispersion, relaxed 32 placings, and has a work of separation of 0.31 J/m² for this one", "NaInS₂ ends, before relaxing and in one cell of its face, in NaInS₂, NaInS₂ at 2.8 Å", "Sb₂Se₃ ends, before relaxing and in one cell of its face, in Se, SbSe at 0.9 Å, SbSe at 2.0 Å, SbSe at 3.0 Å"], "other_endings": [], "bonding": "shortest distance across 2.85 Å (Se–Na, the film's atom first); contacts within 1.17 times their covalent radii and 0.7 Å of both atoms' shortest: Se–Na 1.1 per nm² at 2.85 Å, Se–In 1.1 per nm² at 2.85 Å", "structure": {"cell_A": [[0.0, 7.902, 0.0], [-11.423, 0.0, 0.0], [0.0, 0.0, 56.0]], "symbols": "S Na In S S Na In S S Na In S S Na In S S Na In S S Na In S S Na In S S Na In S S Na In S S Na In S S Na In S S Na In S S Na In S S Na In S S Na In S S Na In S S Na In S S Na In S S Na In S S Na In S S Na In S Se Sb Se Se Sb Sb Se Se Sb Se Se Sb Se Se Sb Sb Se Se Sb Se Se Sb Se Se Sb Sb Se Se Sb Se Se Sb Se Se Sb Sb Se Se Sb Se Se Sb Se Se Sb Sb Se Se Sb Se Se Sb Se Se Sb Sb Se Se Sb Se Se Sb Se Se Sb Sb Se Se Sb Se Se Sb Se Se Sb Sb Se Se Sb Se", "substrate_atoms": 84, "positions_from_the_learned_potential_A": [[-5.71, 6.94, 6.56], [-3.8, 4.76, 6.72], [-3.8, 0.69, 7.0], [-5.71, 2.56, 6.86], [-3.81, 0.84, 9.53], [-5.71, 6.6, 9.47], [-5.71, 2.69, 9.51], [-3.81, 4.49, 9.6], [-5.71, 2.69, 12.17], [-3.81, 0.56, 12.27], [-3.81, 4.51, 12.27], [-5.71, 6.34, 12.37], [-3.81, 4.52, 14.91], [-5.71, 2.4, 15.01], [-5.71, 6.35, 15.01], [-3.81, 0.27, 15.11], [-5.71, 6.36, 17.65], [-3.81, 4.23, 17.75], [-3.81, 0.28, 17.75], [-5.71, 2.11, 17.85], [-3.82, 0.31, 20.39], [-5.71, 6.09, 20.52], [-5.71, 2.12, 20.5], [-3.84, 3.95, 20.53], [-5.75, 2.22, 23.19], [-7.66, 0.02, 23.29], [-7.65, 4.06, 23.05], [-5.74, 5.76, 23.49], [-1.9, 6.94, 6.56], [-11.42, 4.76, 6.72], [-11.42, 0.69, 7.0], [-1.91, 2.56, 6.86], [-11.42, 0.84, 9.53], [-1.9, 6.6, 9.47], [-1.9, 2.69, 9.51], [-0.0, 4.49, 9.6], [-1.9, 2.69, 12.17], [-0.0, 0.56, 12.27], [-0.0, 4.51, 12.27], [-1.9, 6.34, 12.37], [-0.0, 4.52, 14.91], [-1.9, 2.4, 15.01], [-1.9, 6.35, 15.01], [-0.0, 0.27, 15.11], [-1.9, 6.36, 17.65], [0.0, 4.23, 17.75], [-0.0, 0.28, 17.75], [-1.9, 2.11, 17.85], [-11.42, 0.3, 20.41], [-1.9, 6.08, 20.49], [-1.89, 2.13, 20.49], [-11.38, 3.96, 20.47], [-1.86, 2.21, 23.09], [-3.77, 0.01, 23.12], [-3.77, 4.05, 23.12], [-1.87, 5.78, 23.29], [-9.51, 6.94, 6.56], [-7.61, 4.76, 6.72], [-7.61, 0.69, 7.0], [-9.52, 2.56, 6.86], [-7.62, 0.84, 9.53], [-9.52, 6.6, 9.47], [-9.52, 2.69, 9.51], [-7.62, 4.49, 9.6], [-9.52, 2.69, 12.17], [-7.62, 0.56, 12.27], [-7.62, 4.51, 12.27], [-9.52, 6.34, 12.37], [-7.62, 4.52, 14.91], [-9.52, 2.4, 15.01], [-9.52, 6.35, 15.01], [-7.62, 0.27, 15.11], [-9.52, 6.36, 17.65], [-7.62, 4.23, 17.75], [-7.62, 0.28, 17.75], [-9.52, 2.11, 17.85], [-7.61, 0.31, 20.42], [-9.52, 6.1, 20.57], [-9.53, 2.1, 20.5], [-7.62, 3.96, 20.52], [-9.53, 2.21, 23.17], [-0.02, 0.02, 23.4], [-11.41, 4.09, 23.01], [-9.51, 5.71, 23.6], [-9.3, 5.87, 49.44], [-10.98, 7.84, 48.54], [-6.24, 7.84, 48.59], [-1.62, 5.86, 47.35], [-7.5, 5.87, 47.33], [-3.78, 7.84, 46.39], [-9.98, 7.84, 46.16], [-5.25, 5.86, 45.26], [-0.47, 5.86, 45.03], [-2.29, 7.84, 44.18], [-8.0, 5.86, 43.21], [-6.21, 7.85, 42.42], [-10.91, 7.85, 42.22], [-4.28, 5.86, 41.27], [-9.55, 5.87, 41.01], [-2.01, 7.86, 40.29], [-7.28, 7.85, 40.04], [-0.65, 5.87, 39.09], [-5.34, 5.87, 38.89], [-3.55, 7.86, 38.09], [-9.27, 5.88, 37.11], [-11.06, 7.84, 36.32], [-6.36, 7.85, 36.12], [-1.57, 5.88, 35.17], [-7.71, 5.88, 34.91], [-3.83, 7.85, 34.19], [-10.0, 7.84, 33.93], [-5.2, 5.87, 32.99], [-0.5, 5.88, 32.79], [-2.29, 7.84, 31.99], [-7.98, 5.85, 31.05], [-6.1, 7.8, 30.17], [-10.89, 7.82, 30.02], [-4.32, 5.85, 29.07], [-9.38, 5.86, 28.82], [-1.64, 7.82, 28.19], [-7.38, 7.83, 27.87], [-0.51, 5.86, 26.82], [-5.27, 5.86, 26.56], [-3.55, 7.84, 25.95], [-9.3, 1.91, 49.44], [-10.98, 3.89, 48.54], [-6.24, 3.89, 48.59], [-1.62, 1.91, 47.35], [-7.5, 1.92, 47.33], [-3.78, 3.89, 46.39], [-9.98, 3.89, 46.16], [-5.25, 1.91, 45.26], [-0.47, 1.91, 45.03], [-2.29, 3.89, 44.18], [-8.0, 1.91, 43.21], [-6.21, 3.9, 42.42], [-10.91, 3.9, 42.22], [-4.28, 1.91, 41.27], [-9.55, 1.92, 41.01], [-2.01, 3.9, 40.29], [-7.28, 3.9, 40.04], [-0.65, 1.92, 39.09], [-5.34, 1.92, 38.89], [-3.55, 3.91, 38.09], [-9.27, 1.93, 37.11], [-11.06, 3.89, 36.32], [-6.36, 3.9, 36.12], [-1.57, 1.93, 35.17], [-7.71, 1.93, 34.91], [-3.83, 3.9, 34.19], [-10.0, 3.89, 33.93], [-5.2, 1.92, 32.99], [-0.5, 1.93, 32.79], [-2.29, 3.89, 31.99], [-7.97, 1.9, 31.07], [-6.13, 3.89, 30.18], [-10.89, 3.88, 30.03], [-4.31, 1.9, 29.08], [-9.35, 1.89, 28.85], [-1.56, 3.88, 28.23], [-7.37, 3.87, 27.86], [-0.53, 1.9, 26.79], [-5.26, 1.9, 26.66], [-3.56, 3.88, 25.96]], "relaxed_positions_A": [[-5.71, 6.94, 6.56], [-3.8, 4.76, 6.72], [-3.8, 0.69, 7.0], [-5.71, 2.56, 6.86], [-3.81, 0.84, 9.53], [-5.71, 6.6, 9.47], [-5.71, 2.69, 9.51], [-3.81, 4.49, 9.6], [-5.71, 2.69, 12.17], [-3.81, 0.56, 12.27], [-3.81, 4.51, 12.27], [-5.71, 6.34, 12.37], [-3.81, 4.52, 14.91], [-5.71, 2.4, 15.01], [-5.71, 6.35, 15.01], [-3.81, 0.27, 15.11], [-5.71, 6.36, 17.65], [-3.81, 4.23, 17.75], [-3.81, 0.28, 17.75], [-5.71, 2.11, 17.85], [-3.82, 0.3, 20.39], [-5.71, 6.08, 20.53], [-5.71, 2.12, 20.5], [-3.83, 3.95, 20.53], [-5.74, 2.21, 23.19], [-7.65, 0.01, 23.31], [-7.64, 4.05, 23.05], [-5.74, 5.76, 23.46], [-1.9, 6.94, 6.56], [-11.42, 4.76, 6.72], [-11.42, 0.69, 7.0], [-1.91, 2.56, 6.86], [-11.42, 0.84, 9.53], [-1.9, 6.6, 9.47], [-1.9, 2.69, 9.51], [0.0, 4.49, 9.6], [-1.9, 2.69, 12.17], [0.0, 0.56, 12.27], [0.0, 4.51, 12.27], [-1.9, 6.34, 12.37], [0.0, 4.52, 14.91], [-1.9, 2.4, 15.01], [-1.9, 6.35, 15.01], [0.0, 0.27, 15.11], [-1.9, 6.36, 17.65], [0.0, 4.23, 17.75], [0.0, 0.28, 17.75], [-1.9, 2.11, 17.85], [-11.42, 0.29, 20.4], [-1.9, 6.07, 20.49], [-1.89, 2.12, 20.49], [-11.39, 3.96, 20.47], [-1.87, 2.2, 23.09], [-3.78, 0.01, 23.13], [-3.78, 4.05, 23.12], [-1.87, 5.77, 23.28], [-9.51, 6.94, 6.56], [-7.61, 4.76, 6.72], [-7.61, 0.69, 7.0], [-9.52, 2.56, 6.86], [-7.62, 0.84, 9.53], [-9.52, 6.6, 9.47], [-9.52, 2.69, 9.51], [-7.62, 4.49, 9.6], [-9.52, 2.69, 12.17], [-7.62, 0.56, 12.27], [-7.62, 4.51, 12.27], [-9.52, 6.34, 12.37], [-7.62, 4.52, 14.91], [-9.52, 2.4, 15.01], [-9.52, 6.35, 15.01], [-7.62, 0.27, 15.11], [-9.52, 6.36, 17.65], [-7.62, 4.23, 17.75], [-7.62, 0.28, 17.75], [-9.52, 2.11, 17.85], [-7.61, 0.3, 20.42], [-9.52, 6.1, 20.58], [-9.52, 2.09, 20.5], [-7.62, 3.96, 20.51], [-9.53, 2.21, 23.17], [-0.03, 0.02, 23.41], [-11.42, 4.08, 23.01], [-9.52, 5.7, 23.55], [-9.32, 5.86, 49.44], [-11.0, 7.84, 48.54], [-6.26, 7.84, 48.59], [-1.64, 5.86, 47.35], [-7.52, 5.86, 47.33], [-3.8, 7.84, 46.39], [-10.0, 7.83, 46.16], [-5.27, 5.86, 45.26], [-0.49, 5.86, 45.03], [-2.32, 7.84, 44.19], [-8.02, 5.86, 43.22], [-6.23, 7.85, 42.42], [-10.93, 7.84, 42.22], [-4.3, 5.86, 41.28], [-9.57, 5.87, 41.02], [-2.03, 7.85, 40.29], [-7.3, 7.85, 40.04], [-0.67, 5.87, 39.09], [-5.37, 5.87, 38.89], [-3.57, 7.86, 38.09], [-9.29, 5.88, 37.11], [-11.08, 7.84, 36.32], [-6.39, 7.85, 36.12], [-1.59, 5.88, 35.17], [-7.73, 5.87, 34.91], [-3.85, 7.85, 34.19], [-10.02, 7.84, 33.94], [-5.22, 5.87, 32.99], [-0.52, 5.88, 32.79], [-2.32, 7.84, 31.99], [-8.0, 5.85, 31.08], [-6.11, 7.8, 30.21], [-10.9, 7.83, 30.03], [-4.31, 5.85, 29.1], [-9.38, 5.87, 28.85], [-1.65, 7.83, 28.19], [-7.36, 7.83, 27.91], [-0.52, 5.86, 26.81], [-5.25, 5.86, 26.62], [-3.53, 7.84, 25.96], [-9.32, 1.91, 49.44], [-11.0, 3.89, 48.54], [-6.26, 3.89, 48.59], [-1.64, 1.91, 47.35], [-7.52, 1.91, 47.33], [-3.8, 3.89, 46.39], [-10.0, 3.88, 46.16], [-5.27, 1.91, 45.26], [-0.49, 1.91, 45.03], [-2.32, 3.89, 44.19], [-8.02, 1.91, 43.22], [-6.23, 3.9, 42.42], [-10.93, 3.89, 42.22], [-4.3, 1.91, 41.28], [-9.57, 1.92, 41.02], [-2.03, 3.9, 40.29], [-7.3, 3.9, 40.04], [-0.67, 1.92, 39.09], [-5.37, 1.91, 38.89], [-3.57, 3.91, 38.09], [-9.29, 1.93, 37.11], [-11.08, 3.89, 36.32], [-6.39, 3.9, 36.12], [-1.59, 1.93, 35.17], [-7.73, 1.92, 34.91], [-3.85, 3.89, 34.19], [-10.02, 3.89, 33.94], [-5.22, 1.92, 32.99], [-0.52, 1.93, 32.79], [-2.32, 3.89, 31.99], [-7.99, 1.9, 31.08], [-6.14, 3.88, 30.22], [-10.89, 3.88, 30.04], [-4.32, 1.91, 29.1], [-9.36, 1.89, 28.87], [-1.57, 3.88, 28.21], [-7.35, 3.88, 27.9], [-0.53, 1.9, 26.78], [-5.25, 1.9, 26.67], [-3.55, 3.87, 25.96]], "largest_force_eV_per_A": 0.048}, "run_times": ["structure search with the learned potential PET-MAD and D3 (164 atoms): 337 s on 16 vCPUs (AMD EPYC).", "r²SCAN+rVV10 potentials and edges of a bulk crystal in our DFT code, 2 runs (4 to 20 atoms): 4 to 27 s each on 16 vCPUs (AMD EPYC).", "HSE06 band edges of a bulk crystal in our DFT code, 2 runs (4 to 20 atoms): 7 to 43 s each on 16 vCPUs (AMD EPYC).", "r²SCAN+rVV10 relaxation of a slab in our DFT code, 3 runs (80 to 164 atoms): 25 to 460 s each on 16 vCPUs (AMD EPYC, Intel Xeon).", "r²SCAN+rVV10 single point of a slab in our DFT code, 3 runs (80 to 164 atoms): 29 to 268 s each on 16 vCPUs (AMD EPYC)."]}